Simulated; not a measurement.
{"series": "Adsorption of single atoms on hydroxylated monoclinic ZrO₂(-111), with 2.3 terminal OH, 2.3 bridging OH and 2.3 H₂O per nm²", "what_changes": "the element", "about": "These values are gathered from the members' own records, and the series may have further members that aren't given here. A pair of members is compared in the methods that have both. The methods disagree on it if two put it in opposite orders, each by more than any stated margin, and it's otherwise too close to tell if one is within that margin. Signs are counted likewise. A percentage is null where the mean size is within the margin. Agreement between methods doesn't show that they're right.", "quantities": [{"quantity": "adsorption energy, in eV", "methods_and_checks": ["Plane-wave PAW DFT, with one adsorbate in a periodic slab's cell. A learned potential proposed the poses, r²SCAN+rVV10 relaxed the best, and the other functionals took its lowest structure, which they relaxed again on metals and left as it was elsewhere, so another form may be lower in them. Each value is for the lowest structure found in which the adsorbate stays whole, counted from the clean slab and the free adsorbate, and is negative for binding. A member that reacted in every start, or in effect in its lowest structure, is missing. Reactions weren't searched for and no barrier was calculated, so a member with no remark on a lower product may be only metastable too. Members can also differ in their cell, as each one's coverage shows, and unlike surfaces in their slab's thickness and in how fully they're ended."], "members": [{"member": "H", "note": "0.8 per nm²; H bonded to the surface's O at 0.97 Å, reaching below the outermost atoms; its class is unchecked against measurements", "r²SCAN+rVV10": -0.88, "rev-vdW-DF2": -0.9, "RPBE-D3": -0.74, "HSE06-D3": -0.91, "ωB97M-V": -0.77}, {"member": "N", "note": "0.8 per nm²; N bonded to the surface's Zr at 2.15 Å, hydrogen-bonded, with 1 Zr–O and 1 O–H bonds of the slab opened, reaching below the outermost atoms; the search also met a lower product of a reaction, at -1.92 eV in r²SCAN+rVV10; its class is unchecked against measurements", "r²SCAN+rVV10": -1.52, "rev-vdW-DF2": -1.9, "RPBE-D3": -1.76, "HSE06-D3": -1.58, "ωB97M-V": -1.34}, {"member": "O", "note": "0.8 per nm²; O bonded to the surface's Zr at 2.14 Å, reaching below the outermost atoms; its class is unchecked against measurements", "r²SCAN+rVV10": -2.6, "rev-vdW-DF2": -2.87, "RPBE-D3": -2.36, "HSE06-D3": -2.42, "ωB97M-V": -2.45}, {"member": "F", "note": "0.8 per nm²; F bonded to the surface's Zr at 2.01 Å, hydrogen-bonded; its class is unchecked against measurements", "r²SCAN+rVV10": -2.7, "rev-vdW-DF2": -2.83, "RPBE-D3": -2.52, "HSE06-D3": -2.38, "ωB97M-V": -2.3}, {"member": "Cl", "note": "0.8 per nm²; Cl bonded to the surface's Zr at 2.62 Å, hydrogen-bonded; its class is unchecked against measurements", "r²SCAN+rVV10": -1.41, "rev-vdW-DF2": -1.34, "RPBE-D3": -1.13, "HSE06-D3": -1.3, "ωB97M-V": -1.0}], "agreement": {"margin": 0.05, "all methods": {"on_each_member's_sign": {"agree": 5, "disagree": 0}, "on_each_pair's_order": {"agree": 9, "disagree": 1}}, "rev-vdW-DF2 against r²SCAN+rVV10": {"on_each_member's_sign": {"agree": 5, "disagree": 0}, "on_each_pair's_order": {"agree": 9, "disagree": 0, "too_close_to_tell": 1}, "mean_difference": -0.146, "mean_absolute_difference_as_percent_of_the_mean_size": 9.5, "mean_absolute_difference_in_changes_between_members_as_percent_of_their_mean_size": 23.8}, "RPBE-D3 against r²SCAN+rVV10": {"on_each_member's_sign": {"agree": 5, "disagree": 0}, "on_each_pair's_order": {"agree": 10, "disagree": 0}, "mean_difference": 0.12, "mean_absolute_difference_as_percent_of_the_mean_size": 11.9, "mean_absolute_difference_in_changes_between_members_as_percent_of_their_mean_size": 23.6}, "HSE06-D3 against r²SCAN+rVV10": {"on_each_member's_sign": {"agree": 5, "disagree": 0}, "on_each_pair's_order": {"agree": 9, "disagree": 0, "too_close_to_tell": 1}, "mean_difference": 0.104, "mean_absolute_difference_as_percent_of_the_mean_size": 7.7, "mean_absolute_difference_in_changes_between_members_as_percent_of_their_mean_size": 20.1}, "ωB97M-V against r²SCAN+rVV10": {"on_each_member's_sign": {"agree": 5, "disagree": 0}, "on_each_pair's_order": {"agree": 9, "disagree": 1}, "mean_difference": 0.25, "mean_absolute_difference_as_percent_of_the_mean_size": 13.7, "mean_absolute_difference_in_changes_between_members_as_percent_of_their_mean_size": 17.6}}}]}